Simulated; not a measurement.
{"series": "Adsorption of compounds of Co on bare C54-TiSi₂(001)", "what_changes": "the ligands", "about": "These values are gathered from the members' own records, and the series may have further members that aren't given here. A pair of members is compared in the methods that have both. The methods disagree on it if two put it in opposite orders, each by more than any stated margin, and it's otherwise too close to tell if one is within that margin. Signs are counted likewise. A percentage is null where the mean size is within the margin. Agreement between methods doesn't show that they're right.", "quantities": [{"quantity": "adsorption energy, in eV", "methods_and_checks": ["Plane-wave PAW DFT, with one adsorbate in a periodic slab's cell. A learned potential proposed the poses, r²SCAN+rVV10 relaxed the best, and the other functionals took its lowest structure, which they relaxed again on metals and left as it was elsewhere, so another form may be lower in them. Each value is for the lowest structure found in which the adsorbate stays whole, counted from the clean slab and the free adsorbate, and is negative for binding. A member that reacted in every start, or in effect in its lowest structure, is missing. Reactions weren't searched for and no barrier was calculated, so a member with no remark on a lower product may be only metastable too. Members can also differ in their cell, as each one's coverage shows, and unlike surfaces in their slab's thickness and in how fully they're ended."], "members": [{"member": "Co(CO)3(NO)", "note": "0.6 per nm²; N bonded to the surface's Ti at 2.04 Å, with 1 Co–N bond much stretched; counted from a metastable form of the clean slab; the search also met a lower product of a reaction, at -8.02 eV in r²SCAN+rVV10; its class is unchecked against measurements; its own record has a doubt", "r²SCAN+rVV10": -4.3}, {"member": "CoCp(CO)2", "note": "0.6 per nm²; C bonded to the surface's Ti at 2.12 Å, with 2 Si–Si bonds of the slab opened; counted from a metastable form of the clean slab; the search also met a lower product of a reaction, at -3.56 eV in r²SCAN+rVV10; its class is unchecked against measurements", "r²SCAN+rVV10": -3.29, "rev-vdW-DF2": -3.05, "optB88-vdW": -3.05}]}]}